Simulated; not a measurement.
{"property": "binding of a point defect to a dislocation", "host": "W", "host_structure": "bcc", "dislocation": "1/2⟨111⟩ edge dislocation", "burgers_vector": "1/2⟨111⟩, 2.73 Å long", "line": "⟨112⟩", "glide_plane": "{110}", "defect": "Ge in place of W", "series": ["Substitutes for W, and its vacancy, at the 1/2⟨111⟩ edge dislocation in W, by defect", "Ge in place of W at the dislocations of W, by dislocation", "Substitutional Ge at the 1/2⟨111⟩ edge dislocation in bcc elements, by host"], "definition": "The defect's energy in the perfect crystal less that at its best place found at the core, each over the same cell without it, so that a positive value means attraction. The defect is defined by the atoms added and removed, and may take any shape.", "cell": "A periodic cell of 609 atoms, 7.7 Å long along the line, has two straight dislocations of opposite sign. Each lies 24 Å from the nearest other, and the cell was strained to cancel its mean normal stresses across the line, which leaves shear stresses of up to 0.2 GPa. One dislocation takes the defect.", "method": "Plane-wave PAW DFT in our DFT code, at 0 K, with no vibrations or spin–orbit coupling. Every run has a cutoff of 330 eV (the middle of its fade, and below the program's default for many elements), with our DFT code's larger frozen core for W, and Gaussian smearing of 0.25 eV. PBEsol relaxed the structures, at its own lattice. The values in r²SCAN and RPBE are single points on those, scaled to each one's own volume. Each supercell's energy follows our DFT code's search for lower electronic states, magnetic ones included. The reference is a perfect supercell of 216 atoms with the same length along the line. Forces are under 0.02 eV/Å, with the atoms over 11 Å across the line from the defect held, on a 1×1×2 k-mesh that is shifted by a quarter step. Half-shifted meshes of 2×2×8 and 3×3×8 in the two cells, run from the same moments with no new search, change PBEsol's binding by +0.12 eV, which is added to each method's value. They also decide between places within 0.08 eV.", "search": "At the core the learned potential PET-MAD made 48 relaxations, from unlike sites and from random leaps. DFT relaxed 6 structures: the lowest of those and some sites picked for their strain or bonding. The perfect crystal was searched likewise, with 1 in DFT.", "known_errors": "This kind of calculation narrowly missed its check against measurements. r²SCAN gave 9 of 13 bindings within a factor of 1.5 (median error 18%), while H in Al, N in Fe, O in Ta and Ag in Al were 36 to 70% too weak. Differences between like cases had 13 of 16 signs right, but a median error of 53%, where 50% was allowed. That covers only the hosts Al, Fe, Ni, Cu, Ag, Ta and W. In a test with embedded-atom potentials, this cell bound a vacancy 6% more strongly in W and 2% more strongly in Fe than a cell over twice as wide. In 5 DFT repeats, a line at least half as long again changed the binding by 0.015 eV (3%) on average. In 11 random cases, a search twice as wide and from another seed changed none by over 0.03 eV (3%). On nine bindings in Al, Cu, Mo and W, eight of them in smaller cells, r²SCAN in VASP differed by 0.012 eV (2%) on average, and by at most 0.035 eV (9%). On 27 in Al, Nb and Ta it differed by 0.029 eV (4%) on average, and most for Fe, whose moments differed too: by 0.12 eV (14%) in Ta, and by 0.23 eV in Nb, where our DFT code found no binding. In 58 tests of r²SCAN, PBEsol and RPBE on small cells, these settings gave forces within 0.5% of those at 600 eV with the default cores.", "binding_energy_eV": {"PBEsol": 1.24, "r²SCAN": 1.39, "RPBE": 1.21}, "agreement": "All find attraction. They span 0.18 eV, or 14% of their mean size.", "by_place": {"about": "PBEsol's binding at each unlike place that it relaxed, on the relaxations' mesh, plus the finer meshes' change of the best place's binding. So the other rows can be 0.1 eV off.", "columns": ["x from the core's middle (Å)", "y", "the clean site's volume (% over the crystal's)", "nearest atoms", "binding (eV)"], "rows": [[-0.2, -0.6, -2.8, "11 W at 2.48–3.08 Å", 1.24], [0.7, -0.6, -3.0, "11 W at 2.48–3.07 Å", 1.21], [-1.0, -0.6, -2.9, "11 W at 2.47–3.05 Å", 1.17], [0.3, 1.8, 16.7, "10 W at 2.66–3.31 Å", 1.05], [-0.2, -2.9, -5.0, "14 W at 2.61–3.14 Å", 0.22], [-4.7, -14.0, -0.1, "14 W at 2.74–3.16 Å", -0.03, "between the dislocations"]]}, "structures_in_PBEsol": {"about": "Of the main states. Atoms are given in Å from the guest, with z along the line, and at the core y normal to {110}. The crystal's nearest neighbours are 2.73 Å apart. A Löwdin charge depends on its basis, and suits only a comparison of the two places.", "clean_core": {"atoms_unlike_the_crystal's_by_common_neighbour_analysis_in_7.73_ang_of_line": {"other": 12}}, "at_the_core": {"ang_from_the_core's_middle": 0.7, "side": "the extra half-plane's (compressed)", "clean_site's_Voronoi_volume_percent_over_the_crystal's": -2.8, "nearest_atoms": "11 W at 2.48–3.08 Å", "ang_off_its_site": 0.01, "host_atoms_that_moved_over_0.3_bonds": 0, "Lowdin_charge_e": -0.42, "moment_added_to_the_cell_muB": 0.0, "atoms": ["Ge 0.00 0.00 0.00", "W 2.48 0.09 0.10", "W -2.48 0.11 -0.08", "W 0.87 -2.24 -1.26", "W -0.87 -2.23 1.28", "W 0.61 2.33 1.29", "W -0.68 2.33 -1.27", "W -0.82 0.00 -2.62", "W 0.82 -0.01 2.63", "W 1.64 0.02 -2.48", "W -1.65 0.04 2.50", "W -1.73 -2.20 -1.29", "W 1.73 -2.21 1.32", "W 2.73 2.42 -1.24", "W -2.76 2.43 1.27"]}, "in_the_perfect_crystal": {"nearest_atoms": "14 W at 2.75–3.14 Å", "ang_off_its_site": 0.0, "host_atoms_that_moved_over_0.3_bonds": 0, "Lowdin_charge_e": -0.43, "moment_added_to_the_cell_muB": 0.0, "atoms": ["Ge 0.00 0.00 0.00", "W 0.92 0.00 2.59", "W -0.92 0.00 -2.59", "W -0.92 2.25 1.30", "W 0.92 -2.25 -1.30", "W 2.75 0.00 0.01", "W -2.76 0.00 -0.01", "W 0.92 2.25 -1.30", "W -0.92 -2.25 1.30", "W 1.81 2.22 1.28", "W -1.81 -2.22 -1.28", "W 1.81 0.00 -2.57", "W -1.81 2.22 -1.29", "W -1.81 0.00 2.57", "W 1.81 -2.22 1.29"]}}, "run_times": ["PBEsol relaxation of the host alone in the dipole's cell, with a search for lower electronic states, in our DFT code (609 atoms): 160 s on one H200.", "a search of a defect's sites and shapes, with the learned potential PET-MAD, 2 runs (216 to 609 atoms): 59 to 163 s each on 16 vCPUs (AMD EPYC, Intel Xeon).", "PBEsol relaxation of the defect in the dipole's cell, with a search for lower electronic states, in our DFT code, 6 runs (609 atoms): 122 to 133 s each on one H100.", "PBEsol single point of the host alone in the dipole's cell, on a finer mesh, in our DFT code (609 atoms): 91 s on one H200.", "PBEsol single point of the defect in the dipole's cell, on a finer mesh, in our DFT code, 3 runs (609 atoms): 86 to 88 s each on one H100.", "r²SCAN single point of the defect in the dipole's cell, with a search for lower electronic states, in our DFT code (609 atoms): 196 s on one H100.", "r²SCAN single point of the host alone in the dipole's cell, with a search for lower electronic states, in our DFT code (609 atoms): 192 s on one H200.", "RPBE single point of the defect in the dipole's cell, with a search for lower electronic states, in our DFT code (609 atoms): 107 s on one H100.", "RPBE single point of the host alone in the dipole's cell, with a search for lower electronic states, in our DFT code (609 atoms): 109 s on one H200.", "PBEsol relaxation of the host alone in the perfect supercell, with a search for lower electronic states, in our DFT code (216 atoms): 879 s on 8 vCPUs (AMD EPYC).", "PBEsol relaxation of the defect in the perfect supercell, with a search for lower electronic states, in our DFT code (216 atoms): 955 s on 8 vCPUs (AMD EPYC).", "PBEsol single point of the host alone in the perfect supercell, on a finer mesh, in our DFT code (216 atoms): 26 s on one H200.", "PBEsol single point of the defect in the perfect supercell, on a finer mesh, in our DFT code (216 atoms): 24 s on one H100.", "r²SCAN single point of the defect in the perfect supercell, with a search for lower electronic states, in our DFT code (216 atoms): 1,416 s on 8 vCPUs (AMD EPYC).", "r²SCAN single point of the host alone in the perfect supercell, with a search for lower electronic states, in our DFT code (216 atoms): 1,447 s on 8 vCPUs (AMD EPYC).", "RPBE single point of the defect in the perfect supercell, with a search for lower electronic states, in our DFT code (216 atoms): 828 s on 8 vCPUs (AMD EPYC).", "RPBE single point of the host alone in the perfect supercell, with a search for lower electronic states, in our DFT code (216 atoms): 934 s on 8 vCPUs (AMD EPYC)."]}